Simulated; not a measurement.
{"series": "Local modes of O_i in Hf₀.₅Zr₀.₅O₂ in hafnia's polar orthorhombic form, with Hf and Zr in alternate (001) planes, by charge", "what_changes": "the charge", "about": "These values are gathered from the members' own records, and the series may have further members that aren't given here. A pair of members is compared in the methods that have both. The methods disagree on it if two put it in opposite orders, each by more than any stated margin, and it's otherwise too close to tell if one is within that margin. Signs are counted likewise. A percentage is null where the mean size is within the margin. Agreement between methods doesn't show that they're right.", "quantities": [{"quantity": "the harmonic wavenumber of the highest local vibrational mode of the defect's light atoms and their neighbours, in cm⁻¹", "methods_and_checks": ["Plane-wave PAW DFT in VASP, by finite displacements, in cells of 64 to 224 sites. Each method relaxes the defect itself, on one fixed lattice. A mode counts as local only outside the host's phonon bands, so a defect with none may still vibrate faster than one whose mode lies in a gap between them. Another method's value is for the mode that is highest in r²SCAN, though it may not be that method's own highest. It's r²SCAN's value times their ratio, which may be from a smaller cell or fewer k-points. A small v is a vacancy. For modes of heavier atoms, r²SCAN passed a check against 45 measured lines in semiconductors, with none in an oxide. It found no mode for one. Its harmonic values of the rest were 2.0% off on average and 9% at worst, and its changes between defects in one host were 8% off, with the right sign in 269 of the 270 that were over 3%. HSE06 was about 2% off, and PBEsol and RPBE 3 to 4% too low."], "members": [{"member": "-2", "note": "In r²SCAN it lies 3% above the host's phonon bands, but so near them that the longest longitudinal optical waves, which the cell lacks, may reach it. The light atom with the largest share is O (11%), which is nearest to Zr at 2.08 Å and Hf at 2.10 Å.", "r²SCAN": 806.0, "HSE06": 807.0, "PBEsol": 781.0, "RPBE": 795.0}, {"member": "0", "note": "In r²SCAN it lies 21% above the host's phonon bands. The light atom with the largest share is O (54%), which is nearest to O at 1.45 Å and Hf at 2.09 Å. Its form may be metastable in r²SCAN.", "r²SCAN": 950.0, "HSE06": 1051.0, "PBEsol": 920.0, "RPBE": 908.0}], "agreement": {"margin": 10.0, "all methods": {"on_each_member's_sign": {"agree": 2, "disagree": 0}, "on_each_pair's_order": {"agree": 1, "disagree": 0}}, "HSE06 against r²SCAN": {"on_each_member's_sign": {"agree": 2, "disagree": 0}, "on_each_pair's_order": {"agree": 1, "disagree": 0}, "mean_difference": 51.0, "mean_absolute_difference_as_percent_of_the_mean_size": 5.8, "mean_absolute_difference_in_changes_between_members_as_percent_of_their_mean_size": 69.4}, "PBEsol against r²SCAN": {"on_each_member's_sign": {"agree": 2, "disagree": 0}, "on_each_pair's_order": {"agree": 1, "disagree": 0}, "mean_difference": -27.5, "mean_absolute_difference_as_percent_of_the_mean_size": 3.1, "mean_absolute_difference_in_changes_between_members_as_percent_of_their_mean_size": 3.5}, "RPBE against r²SCAN": {"on_each_member's_sign": {"agree": 2, "disagree": 0}, "on_each_pair's_order": {"agree": 1, "disagree": 0}, "mean_difference": -26.5, "mean_absolute_difference_as_percent_of_the_mean_size": 3.0, "mean_absolute_difference_in_changes_between_members_as_percent_of_their_mean_size": 21.5}}}]}